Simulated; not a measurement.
{"material": "amorphous Al₅₇Si₄₃ oxynitride with 26% N", "family": "silicate, aluminate and oxynitride glasses", "design": {"Al": 57, "Mg": 0, "Sr": 0, "La": 0, "Y": 0, "Sc": 0, "Ta": 0, "Ti": 0, "nitrogen": 26}, "nominal_atomic_percent": {"Al": 22.64, "Si": 17.08, "O": 44.61, "N": 15.67}, "method": "One small cell of this glass, which a learned potential quenched from the melt. r²SCAN in the DFT code relaxed the atoms without spin, in a cell whose volume the potential had set, and HSE06 was run on the result. A gap lies between a cell's highest filled and lowest empty levels at Γ, so tail and defect states count. The formation energy is from the elements' crystals and O₂ and N₂ molecules, with no correction. The quench is many orders of magnitude faster than any real melt's, and the glass has no hydrogen or pores, so a deposited film may be denser or lighter. This composition may crystallise, unmix or lose nitrogen when it is really melted.", "check_against_measurements": "None of these values has been checked against measurements.", "atoms_in_the_cell": {"Al": 19, "N": 13, "O": 37, "Si": 14}, "shows_crystalline_order": false, "formation_energy_ev_per_atom": -2.473, "r2scan_gap_ev": 3.357, "hse06_gap_ev": 4.242, "relaxation": {"converged": true, "steps": 6, "energy_change_ev": -0.098, "largest_force_left_ev_per_angstrom": 0.026}, "structure_from_the_learned_potential": {"cubic_cell_side_angstrom": 10.0, "positions_angstrom": {"Al": [[1.753, 2.307, 9.764], [7.115, 0.99, 1.986], [5.799, 5.771, 8.255], [2.454, 7.473, 7.429], [3.25, 4.288, 8.602], [1.931, 2.174, 6.424], [9.323, 9.066, 0.459], [3.987, 2.401, 1.583], [8.198, 3.512, 3.944], [8.155, 7.663, 7.973], [2.315, 9.413, 0.242], [6.72, 3.742, 1.295], [8.882, 4.766, 9.263], [7.243, 6.41, 5.284], [4.859, 1.704, 5.944], [4.711, 0.481, 9.865], [5.35, 4.373, 4.005], [8.716, 1.682, 9.395], [0.671, 9.659, 7.856]], "N": [[1.963, 4.738, 2.705], [2.246, 5.654, 7.731], [0.671, 5.934, 5.269], [6.037, 0.334, 5.905], [7.986, 1.239, 7.747], [3.027, 3.723, 0.425], [1.452, 3.692, 5.595], [3.178, 1.162, 5.626], [0.962, 8.995, 1.292], [4.915, 4.008, 2.198], [7.191, 9.778, 3.336], [7.559, 6.168, 8.995], [9.696, 8.184, 3.909]], "O": [[3.576, 6.409, 1.295], [4.595, 6.916, 8.881], [7.425, 2.674, 2.566], [3.713, 7.758, 6.246], [5.539, 1.424, 1.125], [3.127, 1.671, 2.889], [7.156, 4.949, 4.324], [0.506, 1.093, 6.672], [8.618, 2.562, 5.307], [5.302, 0.844, 8.317], [9.983, 5.155, 0.599], [0.935, 8.243, 6.564], [4.988, 4.275, 8.414], [8.508, 7.717, 1.109], [9.416, 8.662, 8.69], [7.942, 3.281, 9.86], [0.463, 1.031, 9.193], [8.656, 9.897, 5.596], [4.392, 5.778, 4.447], [2.129, 9.373, 3.785], [4.581, 9.691, 3.763], [2.171, 8.894, 8.554], [8.547, 7.166, 6.21], [8.197, 0.515, 0.651], [6.07, 7.767, 4.762], [9.74, 4.153, 3.271], [0.574, 2.723, 1.056], [5.956, 6.177, 6.523], [9.708, 4.594, 7.709], [6.006, 7.429, 1.046], [2.323, 2.782, 8.079], [9.794, 0.548, 3.19], [3.049, 1.096, 0.21], [6.793, 8.704, 7.952], [5.352, 3.109, 5.14], [7.381, 5.302, 1.535], [4.049, 8.914, 0.475]], "Si": [[8.717, 9.62, 4.005], [1.146, 4.642, 4.232], [4.783, 6.887, 5.513], [5.99, 9.464, 4.481], [3.208, 0.558, 4.051], [4.548, 7.351, 0.417], [1.021, 4.948, 6.762], [0.586, 4.191, 1.732], [0.053, 7.48, 5.41], [8.88, 1.36, 6.318], [7.405, 6.669, 0.718], [6.599, 0.234, 7.494], [0.793, 9.21, 2.93], [3.391, 4.831, 1.699]]}}, "structure_relaxed_by_dft": {"cubic_cell_side_angstrom": 10.0, "positions_angstrom": {"Al": [[1.745, 2.312, 9.755], [7.114, 0.979, 1.984], [5.806, 5.746, 8.261], [2.467, 7.463, 7.436], [3.251, 4.3, 8.611], [1.938, 2.173, 6.413], [9.344, 9.058, 0.462], [3.964, 2.41, 1.601], [8.196, 3.505, 3.936], [8.144, 7.663, 7.996], [2.316, 9.41, 0.239], [6.703, 3.744, 1.279], [8.882, 4.763, 9.248], [7.248, 6.401, 5.3], [4.868, 1.717, 5.926], [4.703, 0.498, 9.854], [5.339, 4.378, 4.017], [8.721, 1.689, 9.408], [0.663, 9.659, 7.839]], "N": [[1.957, 4.729, 2.691], [2.257, 5.649, 7.715], [0.672, 5.927, 5.278], [6.038, 0.34, 5.907], [8.002, 1.24, 7.754], [3.016, 3.718, 0.426], [1.47, 3.692, 5.593], [3.194, 1.171, 5.633], [0.977, 8.99, 1.299], [4.895, 4.018, 2.209], [7.198, 9.784, 3.35], [7.558, 6.169, 9.009], [9.702, 8.197, 3.921]], "O": [[3.571, 6.406, 1.26], [4.612, 6.908, 8.871], [7.406, 2.673, 2.555], [3.72, 7.785, 6.249], [5.524, 1.419, 1.141], [3.111, 1.67, 2.897], [7.168, 4.954, 4.32], [0.503, 1.106, 6.666], [8.601, 2.536, 5.286], [5.329, 0.874, 8.323], [9.971, 5.16, 0.589], [0.937, 8.242, 6.561], [4.996, 4.259, 8.449], [8.512, 7.722, 1.124], [9.425, 8.649, 8.695], [7.927, 3.286, 9.852], [0.463, 1.025, 9.19], [8.658, 9.896, 5.603], [4.372, 5.774, 4.468], [2.123, 9.372, 3.816], [4.592, 9.734, 3.745], [2.172, 8.909, 8.545], [8.542, 7.178, 6.223], [8.196, 0.503, 0.646], [6.06, 7.764, 4.776], [9.742, 4.137, 3.261], [0.556, 2.721, 1.034], [5.945, 6.152, 6.521], [9.718, 4.568, 7.702], [6.011, 7.434, 1.046], [2.319, 2.792, 8.075], [9.785, 0.533, 3.165], [3.041, 1.09, 0.207], [6.799, 8.719, 7.972], [5.384, 3.108, 5.136], [7.363, 5.3, 1.541], [4.051, 8.911, 0.458]], "Si": [[8.727, 9.629, 4.015], [1.141, 4.636, 4.228], [4.768, 6.882, 5.532], [5.983, 9.467, 4.483], [3.202, 0.562, 4.064], [4.56, 7.35, 0.403], [1.031, 4.938, 6.753], [0.579, 4.189, 1.715], [0.064, 7.469, 5.405], [8.88, 1.359, 6.319], [7.412, 6.673, 0.731], [6.607, 0.244, 7.495], [0.806, 9.207, 2.933], [3.384, 4.836, 1.684]]}}, "run_times": ["a learned potential's quench at 7 K/ps in LAMMPS, 4 melts to a run, 4 runs (398 to 403 atoms): 3,662 to 4,391 s each on 4 vCPUs (AMD EPYC, Intel Xeon).", "a learned potential's quench of 6 small cells in LAMMPS (78 atoms): 215 s on 4 vCPUs (AMD EPYC).", "r²SCAN relaxation, 6 runs (78 to 83 atoms): 27 to 46 s each on 16 vCPUs (AMD EPYC, Intel Xeon).", "r²SCAN single point, 6 runs (78 to 83 atoms): 6 to 13 s each on 16 vCPUs (AMD EPYC, Intel Xeon).", "HSE06 single point, 6 runs (78 to 83 atoms): 16 to 32 s each on 16 vCPUs (AMD EPYC, Intel Xeon)."]}